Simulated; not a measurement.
{"formula": "Sc3Mg3PdGe2", "space_group": "P-62m", "property": "Bader charges", "method": {"name": "r²SCAN, with Bader's analysis of the density", "program": "our DFT code", "known_error": "In our tests on over 100 crystals, our DFT code's and VASP's mean charges of an element differed by 0.01 e in the median, and by about 0.3 e at most, in perchlorates, where our DFT code's match a calculation with all the electrons."}, "notes": ["A Bader charge is not an oxidation state: in a salt it's usually smaller, and in an alloy it also counts how the atoms share the space.", "Our own script averages the atoms' charges, and gives any maximum of the density on a bond between two like atoms of a non-metal or metalloid to those atoms.", "Electrons between the atoms, as in an electride, count as an atom's unless the density has a maximum there."], "structure": {"cell": {"a": 7.03, "c": 4.04}, "sites": [["Sc", "3f", 0.4184, 0, 0], ["Mg", "3g", 0.7541, 0, 0.5], ["Pd", "1a", 0, 0, 0], ["Ge", "2d", "1/3", "2/3", 0.5]], "relaxed_in": "r²SCAN", "starting_structure": "a guess, made by putting other elements into another crystal's structure, and relaxing or resizing it with learned potentials"}, "values": {"mean_charges_e": {"Sc": 1.5, "Mg": 1.48, "Pd": -3.74, "Ge": -2.6}, "mean_basin_volumes_Å3": {"Sc": 12.9, "Mg": 6.5, "Pd": 43.5, "Ge": 35.6}}, "ground_state": {"method": "r²SCAN", "program": "our DFT code", "energy_above_hull_meV_per_atom": 0, "magnetic_order": "none"}, "run_times": {"this_property": ["Our DFT code, r²SCAN single point with Bader charges (9 atoms, 588 k-points): 25 s on 4 vCPUs (AMD EPYC)."]}}